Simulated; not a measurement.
{"material": "R-3m Sb(01-15) on C2/c PrNbO₄(22-1)", "family": "metals on semiconductors and insulators", "design": {"substrate": "PrNbO4", "film": "Sb", "fit": 1}, "method": "One abrupt interface between two stoichiometric slabs in vacuum, at 0 K, with the film strained to the substrate. Indices are on the axes of each space group's standard setting. Each crystal was relaxed beforehand in r²SCAN+rVV10 in VASP. The learned potential PET-MAD ranked its faces and endings, and with D3 chose the arrangement, and but for magnetic metals and some other magnets set the film's thinning and inner displacements and each slab's far face, which DFT holds as they are. r²SCAN+rVV10 in our DFT code (PAW, 480 eV, dipole correction) relaxed up to 6 Å on each side of the interface, and the same atoms of each slab alone, for up to three pairs of endings. The values are those of the pair with the highest work of separation less the cost of its two cuts, which is the potential's less what the bare slabs gain in DFT. Band edges are those of the unstrained bulk crystals in HSE06, plus any spin–orbit shift from r²SCAN in VASP, lined up by the atoms' potentials in each slab's middle, and followed to the interface along any field there.", "check_against_measurements": {"summary": "The barriers were compared with published measurements on 249 pairs, whatever face was measured and with a pair's two barriers related by its measured gap, and were 0.45 eV off for electrons and 0.53 for holes (root mean square), with the largest misses on wide gaps. Their differences between two substrates under one metal beat predicting none, though for electrons only narrowly without the gaps of over 5 eV, but those between two metals on one substrate didn't: they were 0.44 eV off against 0.38, though 70% of those measured at 0.2 eV or more had the right sign. The works were compared with those of 62 pairs, mostly from liquid drops on ceramics or glass and then raised by 28% (the median by which the solid metals' calculated surface energies exceed their liquids' measured surface tensions), and were 0.76 J/m² too high on average, most of all on nitrides, SiC and diamond, and their differences were worse than predicting none (1.04 against 0.54 J/m²). The dipole is unchecked. Where two metals' barriers were calculated to differ by 0.65 eV or more, the measured difference was typically a third of that, so a ranking of metals is the calculation's, and may not hold in real contacts. The 25 electron barriers that were calculated at 0.6 eV or less, with 1.5 eV or more for holes, were 0.5 eV too low on average. About a fifth of the library was added after this comparison: most of its magnets, ordered alloys and semimetals, every crystal of over 24 atoms, and those with Pr, Nd or a noble gas. Eleven electron barriers with those metals, seven of them Cr's, were then 0.77 eV off, or 0.43 without Cr on BN, which was 2.2 eV too low. Three more were stopped unfinished.", "properties": {"electron barrier": {"bar": "missed, with an error in a change of substrate of 0.63 eV, against a bar of 0.40 and 1.31 for predicting no change", "least_change_taken_as_resolved": "0.65 eV"}, "hole barrier": {"bar": "missed, with an error in a change of substrate of 0.80 eV, against a bar of 0.40 and 1.71 for predicting no change", "least_change_taken_as_resolved": "0.8 eV"}}, "failed": {"a barrier's change between two metals on one substrate": "an error of 0.44 eV, against a bar of 0.40 and 0.38 for predicting no change", "work of separation": "an error in a change of 1.04 J/m², against a bar of 0.45 and 0.54 for predicting no change"}}, "known_limit": "Against measurements of liquid metals on crystals with a gap, this method's works of separation did worse than predicting no change. They are those of ideal, clean faces, and can be many times the measured ones, above all on diamond, SiC and nitrides.", "warnings": ["The 4f electrons of Pr are held in the core, as for a trivalent atom, by pslibrary's PAW files with an added f projector that was set by agreement with VASP.", "In real PrNbO₄, 4f levels can lie inside this gap, which may then be narrower by over 1 eV, with a higher valence edge, and neither code has them.", "Nothing tests how far the two crystals would react in time, or whether this interface could be grown. Other faces, endings or oxygen contents can give very different values."], "caution": "Some of these results are doubtful; see the notes after them.", "substrate": {"formula": "PrNbO4", "space_group": "C2/c", "lattice_lengths_A": [7.299, 11.378, 5.19], "face": "(22-1)", "cells_in_the_ending": 1, "outer_planes_before_relaxing": "O, O₃ at 1.1 Å, Pr₂Nb₂ at 1.7 Å, O₃ at 2.3 Å", "on_the_relaxed_bare_face": "each element's outermost atom lies at a depth of 0.0 Å for O, 1.6 Å for Nb and 1.8 Å for Pr", "hse06_gap_eV": 5.24, "r2scan_rvv10_gap_without_spin_orbit_coupling_eV": 4.17, "spin_orbit_coupling_included": true, "bare_ionisation_energy_eV": 7.8, "bare_electron_affinity_eV": 2.56}, "film": {"formula": "Sb", "space_group": "R-3m", "lattice_lengths_A": [4.33, 4.33, 11.337], "face": "(01-15)", "cells_in_the_ending": 1, "outer_planes_before_relaxing": "Sb, Sb at 0.7 Å, Sb at 1.9 Å, Sb at 2.6 Å", "note": "The lattice lengths are the unstrained crystal's, and the bare levels the strained film's.", "bare_work_function_eV": 4.18}, "fit": "5 cells of Sb(01-15) on 3 of PrNbO₄(22-1), with [1-321] along [102], in 158.1 Å² and 276 atoms; the film is strained by +3.3% and −3.1% in the plane and −0.1% along its normal", "values": {"electron_barrier_eV": 1.79, "hole_barrier_eV": 3.44, "work_of_separation_J_per_m2": 0.38, "shortest_distance_across_A": 2.38, "interface_dipole_eV": -0.17}, "standard_errors": {}, "definitions": {"electron_barrier_eV": "The substrate's conduction edge less the Fermi level.", "hole_barrier_eV": "The Fermi level less the substrate's valence edge.", "work_of_separation_J_per_m2": "The energy to part the interface into two relaxed slabs, with the film still strained.", "shortest_distance_across_A": "The shortest distance between an atom of the substrate and one of the film.", "interface_dipole_eV": "How far joining raises the film's levels against the substrate's, from where a common vacuum level puts them."}, "search": ["the learned potential PET-MAD, with D3's dispersion, relaxed 32 placings, and has a work of separation of 0.39 J/m² for this one", "PrNbO₄ ends, before relaxing and in one cell of its face, in O, O₃ at 1.1 Å, Pr₂Nb₂ at 1.7 Å, O₃ at 2.3 Å", "Sb ends, before relaxing and in one cell of its face, in Sb, Sb at 0.7 Å, Sb at 1.9 Å, Sb at 2.6 Å", "the potential has no spin, and was given La in place of Pr"], "other_endings": [], "bonding": "shortest distance across 2.38 Å (Sb–O, the film's atom first); contacts within 1.17 times their covalent radii and 0.7 Å of both atoms' shortest: Sb–O 0.6 per nm² at 2.38 Å, Sb–Nb 0.6 per nm² at 3.42 Å, Sb–Pr 2.5 per nm² at 3.50–3.79 Å", "structure": {"cell_A": [[-0.237, 7.799, 0.0], [-20.276, 0.0, 0.0], [0.0, 0.0, 44.8]], "symbols": "O O O O Nb Pr Pr Nb O O O O O O O O Nb Pr Pr Nb O O O O O O O O Nb Pr Pr Nb O O O O O O O O Nb Pr Pr Nb O O O O O O O O Nb Pr Pr Nb O O O O O O O O Nb Pr Pr Nb O O O O O O O O Nb Pr Pr Nb O O O O O O O O Nb Pr Pr Nb O O O O O O O O Nb Pr Pr Nb O O O O O O O O Nb Pr Pr Nb O O O O O O O O Nb Pr Pr Nb O O O O O O O O Nb Pr Pr Nb O O O O O O O O Nb Pr Pr Nb O O O O O O O O Nb Pr Pr Nb O O O O O O O O Nb Pr Pr Nb O O O O O O O O Nb Pr Pr Nb O O O O O O O O Nb Pr Pr Nb O O O O O O O O Nb Pr Pr Nb O O O O Sb Sb Sb Sb Sb Sb Sb Sb Sb Sb Sb Sb Sb Sb Sb Sb Sb Sb Sb Sb Sb Sb Sb Sb Sb Sb Sb Sb Sb Sb Sb Sb Sb Sb Sb Sb Sb Sb Sb Sb Sb Sb Sb Sb Sb Sb Sb Sb Sb Sb Sb Sb Sb Sb Sb Sb Sb Sb Sb Sb", "substrate_atoms": 216, "positions_from_the_learned_potential_A": [[-12.49, 5.95, 7.25], [-7.28, 0.71, 8.16], [-9.79, 6.45, 8.32], [-9.83, 1.98, 8.46], [-8.91, 0.34, 8.86], [-12.2, 2.09, 8.93], [-8.92, 4.28, 8.98], [-12.11, 6.05, 8.94], [-11.26, 4.34, 9.34], [-11.45, 0.06, 9.63], [-7.09, 5.66, 9.66], [-7.42, 2.66, 10.24], [-8.7, 0.06, 10.69], [-9.33, 4.61, 11.25], [-11.63, 2.53, 11.28], [-11.84, 5.93, 11.64], [-11.05, 4.25, 11.91], [-7.55, 6.25, 11.97], [-10.69, 0.37, 12.05], [-7.24, 2.35, 12.07], [-13.17, 0.68, 12.48], [-13.4, 4.04, 12.69], [-8.96, 2.08, 12.7], [-9.53, 6.66, 13.4], [-10.83, 4.02, 13.74], [-11.16, 0.85, 14.4], [-13.69, 6.6, 14.4], [-6.97, 2.22, 14.67], [-12.88, 0.53, 14.99], [-9.42, 2.49, 15.08], [-12.79, 4.44, 15.13], [-9.32, 6.39, 15.22], [-8.48, 4.71, 15.54], [-8.52, 0.32, 15.8], [-11.05, 6.07, 15.8], [-11.38, 2.9, 16.46], [-12.68, 0.27, 16.81], [-13.25, 4.9, 17.47], [-8.78, 2.85, 17.47], [-9.05, 6.26, 17.74], [-8.22, 4.58, 18.06], [-11.51, 6.53, 18.15], [-7.88, 0.68, 18.2], [-11.18, 2.64, 18.29], [-10.34, 0.95, 18.6], [-10.61, 4.37, 18.87], [-12.9, 2.32, 18.87], [-13.47, 6.95, 19.53], [-8.01, 4.31, 19.88], [-8.34, 1.06, 20.57], [-10.87, 6.94, 20.59], [-10.88, 2.51, 20.77], [-10.06, 0.84, 21.21], [-13.36, 2.81, 21.19], [-9.97, 4.75, 21.3], [-13.26, 6.74, 21.37], [-12.45, 5.06, 21.66], [-12.41, 0.67, 21.93], [-8.16, 6.36, 22.06], [-8.66, 3.01, 22.5], [-9.87, 0.51, 23.04], [-10.46, 5.35, 23.59], [-12.61, 3.16, 23.6], [-13.03, 6.68, 23.82], [-12.2, 4.98, 24.22], [-8.58, 6.75, 24.33], [-11.87, 1.11, 24.34], [-8.44, 2.82, 24.33], [-7.5, 1.23, 24.76], [-7.73, 4.56, 24.62], [-10.08, 2.57, 25.04], [-11.84, 5.14, 25.94], [-5.73, 5.95, 7.25], [-0.52, 0.71, 8.16], [-3.03, 6.45, 8.32], [-3.07, 1.98, 8.46], [-2.16, 0.34, 8.86], [-5.44, 2.09, 8.93], [-2.16, 4.28, 8.98], [-5.35, 6.05, 8.94], [-4.5, 4.34, 9.34], [-4.7, 0.06, 9.63], [-0.33, 5.66, 9.66], [-0.67, 2.66, 10.24], [-1.94, 0.06, 10.69], [-2.57, 4.61, 11.25], [-4.87, 2.53, 11.28], [-5.08, 5.93, 11.64], [-4.29, 4.25, 11.91], [-0.79, 6.25, 11.97], [-3.94, 0.37, 12.05], [-0.48, 2.35, 12.07], [-6.41, 0.68, 12.48], [-6.64, 4.04, 12.69], [-2.2, 2.08, 12.7], [-2.77, 6.66, 13.4], [-4.07, 4.02, 13.74], [-4.4, 0.85, 14.4], [-6.93, 6.6, 14.4], [-0.21, 2.22, 14.67], [-6.13, 0.53, 14.99], [-2.66, 2.49, 15.08], [-6.03, 4.44, 15.13], [-2.56, 6.39, 15.22], [-1.72, 4.71, 15.54], [-1.76, 0.32, 15.8], [-4.29, 6.07, 15.8], [-4.62, 2.9, 16.46], [-5.92, 0.27, 16.81], [-6.49, 4.9, 17.47], [-2.02, 2.85, 17.47], [-2.3, 6.26, 17.74], [-1.46, 4.58, 18.06], [-4.75, 6.53, 18.15], [-1.12, 0.68, 18.2], [-4.42, 2.64, 18.29], [-3.58, 0.95, 18.6], [-3.85, 4.37, 18.87], [-6.14, 2.32, 18.87], [-6.71, 6.95, 19.53], [-1.25, 4.31, 19.88], [-1.6, 1.07, 20.61], [-4.16, 6.92, 20.61], [-4.13, 2.47, 20.82], [-3.31, 0.81, 21.25], [-6.61, 2.76, 21.2], [-3.22, 4.72, 21.35], [-6.47, 6.72, 21.35], [-5.69, 5.04, 21.76], [-5.69, 0.59, 22.05], [-1.46, 6.34, 22.04], [-1.84, 3.12, 22.6], [-3.15, 0.49, 23.08], [-3.71, 5.22, 23.74], [-5.83, 3.03, 23.46], [-6.18, 6.63, 24.21], [-5.5, 4.78, 24.23], [-1.85, 6.69, 24.4], [-5.07, 1.1, 24.48], [-1.59, 2.84, 24.43], [-0.7, 1.18, 24.76], [-0.95, 4.51, 25.0], [-3.2, 2.45, 25.17], [-5.33, 4.21, 25.92], [-19.25, 5.95, 7.25], [-14.04, 0.71, 8.16], [-16.55, 6.45, 8.32], [-16.59, 1.98, 8.46], [-15.67, 0.34, 8.86], [-18.95, 2.09, 8.93], [-15.68, 4.28, 8.98], [-18.87, 6.05, 8.94], [-18.02, 4.34, 9.34], [-18.21, 0.06, 9.63], [-13.84, 5.66, 9.66], [-14.18, 2.66, 10.24], [-15.46, 0.06, 10.69], [-16.09, 4.61, 11.25], [-18.39, 2.53, 11.28], [-18.6, 5.93, 11.64], [-17.81, 4.25, 11.91], [-14.31, 6.25, 11.97], [-17.45, 0.37, 12.05], [-14.0, 2.35, 12.07], [-19.93, 0.68, 12.48], [-20.16, 4.04, 12.69], [-15.72, 2.08, 12.7], [-16.28, 6.66, 13.4], [-17.59, 4.02, 13.74], [-17.92, 0.85, 14.4], [-20.45, 6.6, 14.4], [-13.72, 2.22, 14.67], [-19.64, 0.53, 14.99], [-16.18, 2.49, 15.08], [-19.54, 4.44, 15.13], [-16.08, 6.39, 15.22], [-15.24, 4.71, 15.54], [-15.28, 0.32, 15.8], [-17.81, 6.07, 15.8], [-18.14, 2.9, 16.46], [-19.44, 0.27, 16.81], [-20.01, 4.9, 17.47], [-15.54, 2.85, 17.47], [-15.81, 6.26, 17.74], [-14.97, 4.58, 18.06], [-18.27, 6.53, 18.15], [-14.64, 0.68, 18.2], [-17.93, 2.64, 18.29], [-17.09, 0.95, 18.6], [-17.37, 4.37, 18.87], [-19.66, 2.32, 18.87], [-20.23, 6.95, 19.53], [-14.77, 4.31, 19.88], [-15.11, 1.11, 20.58], [-17.65, 6.94, 20.58], [-17.66, 2.5, 20.8], [-16.83, 0.83, 21.2], [-20.12, 2.79, 21.24], [-16.76, 4.75, 21.3], [-20.03, 6.71, 21.37], [-19.21, 5.03, 21.62], [-19.19, 0.62, 21.99], [-14.99, 6.39, 21.99], [-15.35, 3.16, 22.53], [-16.64, 0.53, 23.04], [-17.21, 5.33, 23.63], [-19.37, 3.12, 23.65], [-19.76, 6.6, 23.96], [-18.93, 4.9, 24.36], [-15.41, 6.75, 24.31], [-18.6, 1.08, 24.41], [-15.13, 2.91, 24.36], [-14.26, 1.25, 24.71], [-14.45, 4.6, 24.88], [-16.79, 2.62, 25.03], [-18.54, 4.95, 26.07], [-4.77, 6.09, 37.55], [-6.12, 3.64, 36.85], [-7.42, 0.45, 35.74], [-5.03, 7.36, 34.99], [-6.37, 4.24, 33.97], [-3.74, 3.33, 33.19], [-4.95, 0.54, 31.64], [-6.55, 5.88, 30.86], [-3.84, 4.33, 29.86], [-5.28, 1.9, 29.11], [-6.78, 6.55, 27.96], [-4.03, 5.74, 27.33], [-8.77, 4.53, 37.55], [-10.13, 2.08, 36.85], [-11.66, 6.69, 35.74], [-9.04, 5.8, 34.99], [-10.38, 2.68, 33.97], [-7.75, 1.77, 33.19], [-9.16, 6.73, 31.73], [-10.54, 4.22, 31.11], [-7.87, 2.73, 30.05], [-9.28, 0.29, 29.22], [-10.81, 4.88, 28.32], [-8.17, 4.01, 27.53], [-12.78, 2.97, 37.55], [-14.14, 0.52, 36.85], [-15.67, 5.13, 35.74], [-13.05, 4.24, 34.99], [-14.39, 1.12, 33.97], [-11.76, 0.21, 33.19], [-13.21, 5.14, 31.72], [-14.61, 2.66, 30.96], [-11.9, 1.08, 30.03], [-13.53, 6.45, 29.18], [-14.83, 3.3, 28.12], [-12.17, 2.44, 27.58], [-16.79, 1.41, 37.55], [-18.38, 6.76, 36.85], [-19.68, 3.57, 35.74], [-17.06, 2.68, 34.99], [-18.63, 7.36, 33.97], [-16.0, 6.45, 33.19], [-17.23, 3.62, 31.72], [-18.6, 1.16, 30.94], [-16.15, 7.31, 30.01], [-17.55, 4.89, 29.16], [-18.8, 1.85, 28.07], [-16.18, 0.78, 27.49], [-0.76, 7.65, 37.55], [-2.11, 5.2, 36.85], [-3.41, 2.01, 35.74], [-0.79, 1.12, 34.99], [-2.36, 5.8, 33.97], [-20.01, 4.89, 33.19], [-0.94, 2.11, 31.7], [-2.53, 7.43, 30.99], [-20.12, 5.84, 29.96], [-1.24, 3.4, 29.13], [-2.5, 0.42, 28.21], [-20.44, 7.19, 27.48]], "relaxed_positions_A": [[-12.49, 5.95, 7.25], [-7.28, 0.71, 8.16], [-9.79, 6.45, 8.32], [-9.83, 1.98, 8.46], [-8.91, 0.34, 8.86], [-12.2, 2.09, 8.93], [-8.92, 4.28, 8.98], [-12.11, 6.05, 8.94], [-11.26, 4.34, 9.34], [-11.45, 0.06, 9.63], [-7.09, 5.66, 9.66], [-7.42, 2.66, 10.24], [-8.7, 0.06, 10.69], [-9.33, 4.61, 11.25], [-11.63, 2.53, 11.28], [-11.84, 5.93, 11.64], [-11.05, 4.25, 11.91], [-7.55, 6.25, 11.97], [-10.69, 0.37, 12.05], [-7.24, 2.35, 12.07], [-13.17, 0.68, 12.48], [-13.4, 4.04, 12.69], [-8.96, 2.08, 12.7], [-9.53, 6.66, 13.4], [-10.83, 4.02, 13.74], [-11.16, 0.85, 14.4], [-13.69, 6.6, 14.4], [-6.97, 2.22, 14.67], [-12.88, 0.53, 14.99], [-9.42, 2.49, 15.08], [-12.79, 4.44, 15.13], [-9.32, 6.39, 15.22], [-8.48, 4.71, 15.54], [-8.52, 0.32, 15.8], [-11.05, 6.07, 15.8], [-11.38, 2.9, 16.46], [-12.68, 0.27, 16.81], [-13.25, 4.9, 17.47], [-8.78, 2.85, 17.47], [-9.05, 6.26, 17.74], [-8.22, 4.58, 18.06], [-11.51, 6.53, 18.15], [-7.88, 0.68, 18.2], [-11.18, 2.64, 18.29], [-10.34, 0.95, 18.6], [-10.61, 4.37, 18.87], [-12.9, 2.32, 18.87], [-13.47, 6.95, 19.53], [-8.01, 4.31, 19.88], [-8.32, 1.06, 20.55], [-10.86, 6.93, 20.57], [-10.89, 2.51, 20.78], [-10.05, 0.84, 21.18], [-13.36, 2.81, 21.19], [-9.98, 4.74, 21.28], [-13.25, 6.72, 21.35], [-12.44, 5.04, 21.62], [-12.42, 0.66, 21.93], [-8.17, 6.35, 21.99], [-8.66, 3.02, 22.46], [-9.87, 0.51, 23.02], [-10.45, 5.34, 23.59], [-12.62, 3.16, 23.56], [-13.01, 6.66, 23.84], [-12.19, 4.95, 24.23], [-8.57, 6.74, 24.24], [-11.88, 1.12, 24.28], [-8.42, 2.8, 24.29], [-7.5, 1.19, 24.75], [-7.74, 4.55, 24.62], [-10.08, 2.56, 24.99], [-11.84, 5.07, 25.96], [-5.73, 5.95, 7.25], [-0.52, 0.71, 8.16], [-3.03, 6.45, 8.32], [-3.07, 1.98, 8.46], [-2.16, 0.34, 8.86], [-5.44, 2.09, 8.93], [-2.16, 4.28, 8.98], [-5.35, 6.05, 8.94], [-4.5, 4.34, 9.34], [-4.7, 0.06, 9.63], [-0.33, 5.66, 9.66], [-0.67, 2.66, 10.24], [-1.94, 0.06, 10.69], [-2.57, 4.61, 11.25], [-4.87, 2.53, 11.28], [-5.08, 5.93, 11.64], [-4.29, 4.25, 11.91], [-0.79, 6.25, 11.97], [-3.94, 0.37, 12.05], [-0.48, 2.35, 12.07], [-6.41, 0.68, 12.48], [-6.64, 4.04, 12.69], [-2.2, 2.08, 12.7], [-2.77, 6.66, 13.4], [-4.07, 4.02, 13.74], [-4.4, 0.85, 14.4], [-6.93, 6.6, 14.4], [-0.21, 2.22, 14.67], [-6.13, 0.53, 14.99], [-2.66, 2.49, 15.08], [-6.03, 4.44, 15.13], [-2.56, 6.39, 15.22], [-1.72, 4.71, 15.54], [-1.76, 0.32, 15.8], [-4.29, 6.07, 15.8], [-4.62, 2.9, 16.46], [-5.92, 0.27, 16.81], [-6.49, 4.9, 17.47], [-2.02, 2.85, 17.47], [-2.3, 6.26, 17.74], [-1.46, 4.58, 18.06], [-4.75, 6.53, 18.15], [-1.12, 0.68, 18.2], [-4.42, 2.64, 18.29], [-3.58, 0.95, 18.6], [-3.85, 4.37, 18.87], [-6.14, 2.32, 18.87], [-6.71, 6.95, 19.53], [-1.25, 4.31, 19.88], [-1.57, 1.07, 20.58], [-4.14, 6.9, 20.58], [-4.13, 2.47, 20.82], [-3.28, 0.81, 21.2], [-6.61, 2.76, 21.17], [-3.22, 4.71, 21.31], [-6.46, 6.7, 21.34], [-5.68, 5.0, 21.69], [-5.68, 0.6, 21.99], [-1.46, 6.32, 22.0], [-1.86, 3.09, 22.55], [-3.13, 0.46, 23.03], [-3.71, 5.2, 23.69], [-5.89, 3.01, 23.45], [-6.18, 6.6, 24.05], [-5.5, 4.77, 24.18], [-1.82, 6.65, 24.31], [-5.09, 1.06, 24.36], [-1.64, 2.8, 24.38], [-0.72, 1.15, 24.71], [-0.97, 4.47, 24.97], [-3.25, 2.41, 25.11], [-5.32, 4.33, 25.9], [-19.25, 5.95, 7.25], [-14.04, 0.71, 8.16], [-16.55, 6.45, 8.32], [-16.59, 1.98, 8.46], [-15.67, 0.34, 8.86], [-18.95, 2.09, 8.93], [-15.68, 4.28, 8.98], [-18.87, 6.05, 8.94], [-18.02, 4.34, 9.34], [-18.21, 0.06, 9.63], [-13.84, 5.66, 9.66], [-14.18, 2.66, 10.24], [-15.46, 0.06, 10.69], [-16.09, 4.61, 11.25], [-18.39, 2.53, 11.28], [-18.6, 5.93, 11.64], [-17.81, 4.25, 11.91], [-14.31, 6.25, 11.97], [-17.45, 0.37, 12.05], [-14.0, 2.35, 12.07], [-19.93, 0.68, 12.48], [-20.16, 4.04, 12.69], [-15.72, 2.08, 12.7], [-16.28, 6.66, 13.4], [-17.59, 4.02, 13.74], [-17.92, 0.85, 14.4], [-20.45, 6.6, 14.4], [-13.72, 2.22, 14.67], [-19.64, 0.53, 14.99], [-16.18, 2.49, 15.08], [-19.54, 4.44, 15.13], [-16.08, 6.39, 15.22], [-15.24, 4.71, 15.54], [-15.28, 0.32, 15.8], [-17.81, 6.07, 15.8], [-18.14, 2.9, 16.46], [-19.44, 0.27, 16.81], [-20.01, 4.9, 17.47], [-15.54, 2.85, 17.47], [-15.81, 6.26, 17.74], [-14.97, 4.58, 18.06], [-18.27, 6.53, 18.15], [-14.64, 0.68, 18.2], [-17.93, 2.64, 18.29], [-17.09, 0.95, 18.6], [-17.37, 4.37, 18.87], [-19.66, 2.32, 18.87], [-20.23, 6.95, 19.53], [-14.77, 4.31, 19.88], [-15.08, 1.1, 20.56], [-17.62, 6.92, 20.56], [-17.65, 2.49, 20.81], [-16.8, 0.82, 21.18], [-20.11, 2.77, 21.22], [-16.75, 4.74, 21.29], [-20.01, 6.68, 21.35], [-19.19, 5.0, 21.57], [-19.2, 0.61, 21.97], [-14.98, 6.37, 21.97], [-15.36, 3.14, 22.5], [-16.63, 0.51, 23.02], [-17.19, 5.3, 23.63], [-19.38, 3.1, 23.6], [-19.74, 6.56, 23.91], [-18.91, 4.86, 24.35], [-15.37, 6.74, 24.26], [-18.62, 1.05, 24.33], [-15.16, 2.9, 24.33], [-14.27, 1.24, 24.69], [-14.47, 4.58, 24.88], [-16.82, 2.59, 25.0], [-18.58, 4.91, 26.06], [-4.71, 6.03, 37.56], [-6.07, 3.58, 36.85], [-7.36, 0.39, 35.74], [-4.98, 7.29, 35.0], [-6.32, 4.18, 33.97], [-3.69, 3.27, 33.2], [-4.92, 0.47, 31.68], [-6.51, 5.8, 30.93], [-3.82, 4.29, 29.9], [-5.26, 1.88, 29.16], [-6.74, 6.44, 28.02], [-4.01, 5.71, 27.34], [-8.72, 4.47, 37.56], [-10.07, 2.02, 36.85], [-11.61, 6.63, 35.74], [-8.99, 5.73, 35.0], [-10.32, 2.62, 33.97], [-7.69, 1.71, 33.2], [-9.16, 6.66, 31.69], [-10.53, 4.15, 31.06], [-7.84, 2.69, 30.08], [-9.23, 0.28, 29.19], [-10.78, 4.78, 28.21], [-8.09, 3.91, 27.51], [-12.73, 2.91, 37.56], [-14.08, 0.46, 36.85], [-15.62, 5.07, 35.74], [-12.99, 4.17, 35.0], [-14.33, 1.06, 33.97], [-11.7, 0.15, 33.2], [-13.2, 5.06, 31.64], [-14.6, 2.58, 30.91], [-11.87, 1.02, 30.01], [-13.52, 6.43, 29.13], [-14.85, 3.18, 28.05], [-12.15, 2.35, 27.54], [-16.73, 1.35, 37.56], [-18.33, 6.7, 36.85], [-19.62, 3.51, 35.74], [-17.0, 2.61, 35.0], [-18.58, 7.3, 33.97], [-15.95, 6.39, 33.2], [-17.21, 3.53, 31.69], [-18.58, 1.07, 30.97], [-16.14, 7.24, 29.98], [-17.56, 4.85, 29.15], [-18.81, 1.74, 28.05], [-16.21, 0.68, 27.42], [-0.7, 7.59, 37.56], [-2.06, 5.14, 36.85], [-3.35, 1.95, 35.74], [-0.73, 1.05, 35.0], [-2.31, 5.74, 33.97], [-19.96, 4.83, 33.2], [-0.9, 2.06, 31.74], [-2.49, 7.38, 31.07], [-20.12, 5.77, 29.98], [-1.24, 3.35, 29.17], [-2.51, 0.36, 28.31], [-20.48, 7.12, 27.48]], "largest_force_eV_per_A": 0.029}, "notes_on_the_results": {"warnings": ["Sb has few states at its Fermi level, which its faces, strain or doping can therefore move, and it's calculated without spin–orbit coupling."]}, "run_times": ["structure search with the learned potential PET-MAD and D3 (276 atoms): 634 s on 16 vCPUs (AMD EPYC).", "r²SCAN+rVV10 potentials and edges of a bulk crystal in our DFT code (12 atoms): 7 s on 16 vCPUs (AMD EPYC).", "HSE06 band edges of a bulk crystal in our DFT code (12 atoms): 40 s on 16 vCPUs (AMD EPYC).", "r²SCAN+rVV10 relaxation of a slab in our DFT code, 4 runs (60 to 276 atoms): 90 to 3,944 s each on 16 vCPUs (Intel Xeon).", "r²SCAN+rVV10 single point of a slab in our DFT code, 2 runs (216 to 276 atoms): 393 to 975 s each on 60 vCPUs (Intel Xeon).", "r²SCAN+rVV10 single point of a slab in our DFT code (60 atoms): 94 s on 16 vCPUs (Intel Xeon)."]}